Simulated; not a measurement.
{"series": "The 180° wall on (010), with the tetragonal pattern reversed and the polar layers in register, which is locally Pbca, moving so that the threefold oxygens pass through the cations' plane, into the next tetrahedron along c, in HfO₂, with a vacancy of O, with a charge of +2, at (0.25, 0.75, 0.25) of the non-polar parent's cell", "what_changes": "the cell's width", "about": "These values are gathered from the members' own records, and the series may have further members that aren't given here. A pair of members is compared in the methods that have both. The methods disagree on it if two put it in opposite orders, each by more than any stated margin, and it's otherwise too close to tell if one is within that margin. Signs are counted likewise. A percentage is null where the mean size is within the margin. Agreement between methods doesn't show that they're right.", "quantities": [{"quantity": "the defect's binding energy to the wall, in eV", "methods_and_checks": ["Plane-wave PAW DFT at 0 K in the DFT code. The structures are r²SCAN+rVV10's, and the other methods are single points on those, scaled to their own lattices. No measured binding energy was found. In cells of 1.5 to 2.25 times the area, those of 54 cases in wurtzites changed on average by 7% of their mean size (one more took another form), three in PbTiO₃ by 27% and nine in HfO₂ by 23%."], "members": [{"member": "one defect to 53 Å²", "r²SCAN+rVV10": -0.002, "r²SCAN": -0.003, "PBEsol": -0.002, "LDA": -0.003, "HSE06": -0.005}, {"member": "one defect to 106 Å²", "r²SCAN+rVV10": -0.002, "r²SCAN": -0.002, "PBEsol": -0.002, "LDA": -0.002, "HSE06": -0.003}], "agreement": {"margin": 0.02, "all methods": {"on_each_member's_sign": {"agree": 0, "disagree": 0, "too_close_to_tell": 2}, "on_each_pair's_order": {"agree": 0, "disagree": 0, "too_close_to_tell": 1}}, "r²SCAN against r²SCAN+rVV10": {"on_each_member's_sign": {"agree": 0, "disagree": 0, "too_close_to_tell": 2}, "on_each_pair's_order": {"agree": 0, "disagree": 0, "too_close_to_tell": 1}, "mean_difference": -0.0005, "mean_absolute_difference_as_percent_of_the_mean_size": null, "mean_absolute_difference_in_changes_between_members_as_percent_of_their_mean_size": null}, "PBEsol against r²SCAN+rVV10": {"on_each_member's_sign": {"agree": 0, "disagree": 0, "too_close_to_tell": 2}, "on_each_pair's_order": {"agree": 0, "disagree": 0, "too_close_to_tell": 1}, "mean_difference": 0.0, "mean_absolute_difference_as_percent_of_the_mean_size": null, "mean_absolute_difference_in_changes_between_members_as_percent_of_their_mean_size": null}, "LDA against r²SCAN+rVV10": {"on_each_member's_sign": {"agree": 0, "disagree": 0, "too_close_to_tell": 2}, "on_each_pair's_order": {"agree": 0, "disagree": 0, "too_close_to_tell": 1}, "mean_difference": -0.0005, "mean_absolute_difference_as_percent_of_the_mean_size": null, "mean_absolute_difference_in_changes_between_members_as_percent_of_their_mean_size": null}, "HSE06 against r²SCAN+rVV10": {"on_each_member's_sign": {"agree": 0, "disagree": 0, "too_close_to_tell": 2}, "on_each_pair's_order": {"agree": 0, "disagree": 0, "too_close_to_tell": 1}, "mean_difference": -0.002, "mean_absolute_difference_as_percent_of_the_mean_size": null, "mean_absolute_difference_in_changes_between_members_as_percent_of_their_mean_size": null}}}, {"quantity": "the barrier of the step through the defect, as the mean of its two directions, less the clean wall's, in eV", "methods_and_checks": ["Plane-wave PAW DFT at 0 K in the DFT code. The structures are r²SCAN+rVV10's, and the other methods are single points on those, scaled to their own lattices. These barriers are for a periodic cell, and none has been checked against a measurement. In AlN eight defects' effects on one changed by 100% of their mean size, on average, in a cell of twice the area."], "members": [{"member": "one defect to 53 Å²", "note": "Switching carries the defect along, and a wall that leaves it behind wasn't calculated.", "r²SCAN+rVV10": 0.208, "r²SCAN": 0.212, "PBEsol": 0.191, "LDA": 0.181, "HSE06": 0.219}, {"member": "one defect to 106 Å²", "note": "Switching carries the defect along, and a wall that leaves it behind wasn't calculated.", "r²SCAN+rVV10": -0.033, "r²SCAN": -0.065, "PBEsol": -0.062, "LDA": -0.041, "HSE06": -0.082}], "agreement": {"margin": 0.02, "all methods": {"on_each_member's_sign": {"agree": 2, "disagree": 0}, "on_each_pair's_order": {"agree": 1, "disagree": 0}}, "r²SCAN against r²SCAN+rVV10": {"on_each_member's_sign": {"agree": 2, "disagree": 0}, "on_each_pair's_order": {"agree": 1, "disagree": 0}, "mean_difference": -0.014, "mean_absolute_difference_as_percent_of_the_mean_size": 14.9, "mean_absolute_difference_in_changes_between_members_as_percent_of_their_mean_size": 14.9}, "PBEsol against r²SCAN+rVV10": {"on_each_member's_sign": {"agree": 2, "disagree": 0}, "on_each_pair's_order": {"agree": 1, "disagree": 0}, "mean_difference": -0.023, "mean_absolute_difference_as_percent_of_the_mean_size": 19.1, "mean_absolute_difference_in_changes_between_members_as_percent_of_their_mean_size": 5.0}, "LDA against r²SCAN+rVV10": {"on_each_member's_sign": {"agree": 2, "disagree": 0}, "on_each_pair's_order": {"agree": 1, "disagree": 0}, "mean_difference": -0.0175, "mean_absolute_difference_as_percent_of_the_mean_size": 14.5, "mean_absolute_difference_in_changes_between_members_as_percent_of_their_mean_size": 7.9}, "HSE06 against r²SCAN+rVV10": {"on_each_member's_sign": {"agree": 2, "disagree": 0}, "on_each_pair's_order": {"agree": 1, "disagree": 0}, "mean_difference": -0.019, "mean_absolute_difference_as_percent_of_the_mean_size": 24.9, "mean_absolute_difference_in_changes_between_members_as_percent_of_their_mean_size": 24.9}}}, {"quantity": "the highest climb to pass the defect, in the harder direction, less the clean wall's barrier, in eV", "methods_and_checks": ["Plane-wave PAW DFT at 0 K in the DFT code. The structures are r²SCAN+rVV10's, and the other methods are single points on those, scaled to their own lattices. These barriers are for a periodic cell, and none has been checked against a measurement. In AlN eight defects' effects on one changed by 100% of their mean size, on average, in a cell of twice the area."], "members": [{"member": "one defect to 53 Å²", "note": "Switching carries the defect along, and a wall that leaves it behind wasn't calculated.", "r²SCAN+rVV10": 0.306, "r²SCAN": 0.321, "PBEsol": 0.279, "LDA": 0.269, "HSE06": 0.325}, {"member": "one defect to 106 Å²", "note": "Switching carries the defect along, and a wall that leaves it behind wasn't calculated.", "r²SCAN+rVV10": 0.341, "r²SCAN": 0.342, "PBEsol": 0.325, "LDA": 0.328, "HSE06": 0.344}], "agreement": {"margin": 0.02, "all methods": {"on_each_member's_sign": {"agree": 2, "disagree": 0}, "on_each_pair's_order": {"agree": 0, "disagree": 0, "too_close_to_tell": 1}}, "r²SCAN against r²SCAN+rVV10": {"on_each_member's_sign": {"agree": 2, "disagree": 0}, "on_each_pair's_order": {"agree": 1, "disagree": 0}, "mean_difference": 0.008, "mean_absolute_difference_as_percent_of_the_mean_size": 2.5, "mean_absolute_difference_in_changes_between_members_as_percent_of_their_mean_size": 40.0}, "PBEsol against r²SCAN+rVV10": {"on_each_member's_sign": {"agree": 2, "disagree": 0}, "on_each_pair's_order": {"agree": 1, "disagree": 0}, "mean_difference": -0.0215, "mean_absolute_difference_as_percent_of_the_mean_size": 6.6, "mean_absolute_difference_in_changes_between_members_as_percent_of_their_mean_size": 31.4}, "LDA against r²SCAN+rVV10": {"on_each_member's_sign": {"agree": 2, "disagree": 0}, "on_each_pair's_order": {"agree": 1, "disagree": 0}, "mean_difference": -0.025, "mean_absolute_difference_as_percent_of_the_mean_size": 7.7, "mean_absolute_difference_in_changes_between_members_as_percent_of_their_mean_size": 68.6}, "HSE06 against r²SCAN+rVV10": {"on_each_member's_sign": {"agree": 2, "disagree": 0}, "on_each_pair's_order": {"agree": 0, "disagree": 0, "too_close_to_tell": 1}, "mean_difference": 0.011, "mean_absolute_difference_as_percent_of_the_mean_size": 3.4, "mean_absolute_difference_in_changes_between_members_as_percent_of_their_mean_size": 45.7}}}]}